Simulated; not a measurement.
{"material": "Pn-3m Cu₂O(110) on P-4m2 CdZnTe₂(001) [zincblende (100)]", "family": "junctions of semiconductors and insulators", "design": {"substrate": "CdZnTe2", "film": "Cu2O", "fit": 1}, "method": "One abrupt interface between two stoichiometric slabs in vacuum, at 0 K, with the film strained to the substrate. Indices are on the axes of each space group's standard setting. Each crystal was relaxed beforehand in r²SCAN+rVV10 in VASP. The learned potential PET-MAD ranked its faces and endings, and with D3 chose the arrangement, and but for magnetic metals and some other magnets set the film's thinning and inner displacements and each slab's far face, which DFT holds as they are. r²SCAN+rVV10 in our DFT code (PAW, 480 eV, dipole correction) relaxed up to 6 Å on each side of the interface, and the same atoms of each slab alone, for up to three pairs of endings. The values are those of the pair with the highest work of separation less the cost of its two cuts, which is the potential's less what the bare slabs gain in DFT. A further search with PET-MAD and D3 then tried CdZnTe₂(001) with endings that keep alternate atoms of a plane, as on a chessboard. Its best pair of endings was relaxed in the same way, with its next if that was within 0.5 J/m², unless the potential put them over 1.5 J/m² behind the first search's best. They're ranked against single points of the first search's leading pair on that build, whose relaxed bare film they use where they share it. In that ranking the cuts' costs are from the bare slabs' DFT energies, with the potential's allowance for one face of a slab having relaxed more than the other. Any lead of under 0.4 J/m² then counts as a tie. Band edges are those of the unstrained bulk crystals in HSE06, plus any spin–orbit shift, lined up by the atoms' potentials in each slab's middle, and followed to the interface along any field there. The spin–orbit shifts of CdZnTe₂ and Cu₂O are from r²SCAN in VASP.", "check_against_measurements": {"summary": "The valence offsets were compared with published measurements on 103 pairs, whatever face was measured, and the conduction offsets on 40, many of them derived from measured gaps. They were 0.91 and 0.93 eV off (root mean square). Half of the valence offsets were within 0.38 eV, but 19 missed by over 1 eV, and the worst by 3.9 eV. Sorted afterwards, those with a face that is said to be made neutral by a partly filled plane, or with a warning of a field, did no better than predicting no change, and those with a gap of over 6 eV were about 1.2 eV off. The work and the dipole are unchecked. About a fifth of the library was added after this comparison: most of its magnets, ordered alloys and semimetals, every crystal of over 24 atoms, and those with Pr, Nd or a noble gas.", "properties": {"valence offset": {"bar": "missed, with a mean error in a change of 0.92 eV, against a bar of 0.35 and 1.76 for predicting no change", "least_change_taken_as_resolved": "0.95 eV"}, "conduction offset": {"bar": "missed, with a mean error in a change of 0.70 eV, against a bar of 0.35 and 1.42 for predicting no change", "least_change_taken_as_resolved": "0.95 eV"}}}, "warnings": ["Under this face, CdZnTe₂'s ordered cell has planes with unlike shares of Cd and Zn, where a random alloy's are alike. So its bare levels and the values belong to this ordering and ending, and needn't be the alloy's.", "CdZnTe₂ is a small ordered cell, which stands for a crystal whose mixed atoms are usually disordered. Its gap and band edges may differ from a random one's by a few tenths of an eV.", "Nothing tests how far the two crystals would react in time, or whether this interface could be grown. Other faces, endings or oxygen contents can give very different values."], "caution": "Some of these results are doubtful; see the notes after them.", "substrate": {"formula": "CdZnTe2", "space_group": "P-4m2", "lattice_lengths_A": [4.431, 4.431, 6.381], "face": "(001)", "cells_in_the_ending": 2, "outer_planes_before_relaxing": "Zn, Te₂ at 1.5 Å", "on_the_relaxed_bare_face": "each element's outermost atom lies at a depth of 0.0 Å for Te, 0.0 Å for Zn and 1.8 Å for Cd", "hse06_gap_eV": 1.53, "r2scan_rvv10_gap_without_spin_orbit_coupling_eV": 1.36, "spin_orbit_coupling_included": true, "bare_ionisation_energy_eV": 5.2, "bare_electron_affinity_eV": 3.67}, "film": {"formula": "Cu2O", "space_group": "Pn-3m", "lattice_lengths_A": [4.24, 4.24, 4.24], "face": "(110)", "cells_in_the_ending": 1, "outer_planes_before_relaxing": "Cu, Cu₂O₂ at 1.5 Å, Cu₂ at 3.0 Å (the cut goes through a plane of Cu₂, and leaves it partly filled, with Cu)", "on_the_relaxed_bare_face": "each element's outermost atom lies at a depth of 0.0 Å for Cu and 0.4 Å for O", "note": "The lattice lengths are the unstrained crystal's, and the bare levels the strained film's.", "hse06_gap_eV": 1.95, "r2scan_rvv10_gap_without_spin_orbit_coupling_eV": 0.79, "spin_orbit_coupling_included": true, "bare_ionisation_energy_eV": null, "bare_electron_affinity_eV": null}, "fit": "3 cells of Cu₂O(110) on 4 of CdZnTe₂(001), with [1-10] along [110], in 78.5 Å² and 208 atoms; the film is strained by +4.5% and −1.5% in the plane and −2.7% along its normal", "values": {"valence_offset_eV": -0.02, "conduction_offset_eV": 0.4, "work_of_separation_J_per_m2": null, "shortest_distance_across_A": 1.94, "interface_dipole_eV": null, "alignment": "between types I and II, as the two valence edges are nearly level"}, "standard_errors": {"work_of_separation_J_per_m2": null, "valence_offset_eV": 0.02, "conduction_offset_eV": 0.02, "interface_dipole_eV": null, "shortest_distance_across_A": 0.12}, "definitions": {"valence_offset_eV": "The film's valence edge less the substrate's.", "conduction_offset_eV": "The film's conduction edge less the substrate's.", "work_of_separation_J_per_m2": "The energy to part the interface into two relaxed slabs, with the film still strained.", "shortest_distance_across_A": "The shortest distance between an atom of the substrate and one of the film.", "interface_dipole_eV": "How far joining raises the film's levels against the substrate's, from where a common vacuum level puts them.", "standard_errors": "Rough allowances for tied endings, a field in a slab, charge in r²SCAN's bands or a semimetal's gap on the k-mesh. They aren't statistical, and leave out the method's own error."}, "search": ["CdZnTe₂(001) is made neutral by a partly filled outer plane, and ends, before relaxing and in 2 cells of its face, in Zn, Te₂ at 1.5 Å", "Cu₂O ends, before relaxing and in one cell of its face, in Cu, Cu₂O₂ at 1.5 Å, Cu₂ at 3.0 Å (the cut goes through a plane of Cu₂, and leaves it partly filled, with Cu)", "CdZnTe₂'s indices are on its ordered cell's axes, and its (001) is the (100) face of its parent zincblende"], "other_endings": null, "bonding": "shortest distance across 1.94 Å (O–Zn, the film's atom first); contacts within 1.17 times their covalent radii and 0.7 Å of both atoms' shortest: O–Zn 2.5 per nm² at 1.94–2.00 Å, Cu–Te 7.6 per nm² at 2.50–3.02 Å, Cu–Zn 2.5 per nm² at 2.64–2.68 Å", "structure": {"cell_A": [[4.431, 4.431, 0.0], [-8.861, 8.861, 0.0], [0.0, 0.0, 60.48]], "symbols": "Zn Te Te Cd Cd Te Te Zn Zn Te Te Cd Cd Te Te Zn Zn Te Te Cd Cd Te Te Zn Zn Te Te Cd Cd Te Te Zn Zn Te Te Cd Cd Te Te Zn Zn Te Te Cd Cd Te Te Zn Zn Te Te Cd Cd Te Te Zn Zn Te Te Cd Cd Te Te Zn Cu Cu Cu O O Cu Cu Cu Cu O O Cu Cu Cu Cu O O Cu Cu Cu Cu O O Cu Cu Cu Cu O O Cu Cu Cu Cu O O Cu Cu Cu Cu O O Cu Cu Cu Cu O O Cu Cu Cu Cu O O Cu Cu Cu Cu O O Cu Cu Cu Cu O O Cu Cu Cu Cu O O Cu Cu Cu Cu O O Cu Cu Cu Cu O O Cu Cu Cu Cu O O Cu Cu Cu Cu O O Cu Cu Cu Cu O O Cu Cu Cu Cu O O Cu Cu Cu Cu O O Cu Cu Cu Cu O O Cu Cu Cu Cu O O Cu Cu Cu Cu O O Cu Cu Cu Cu O O Cu Cu Cu Cu O O Cu", "substrate_atoms": 64, "positions_from_the_learned_potential_A": [[2.22, 2.22, 6.92], [2.22, 4.67, 6.92], [-2.21, 4.21, 6.92], [-8.85, 8.86, 8.7], [0.01, 4.43, 8.71], [-0.01, 6.64, 10.45], [0.01, 2.21, 10.45], [2.22, 2.22, 11.9], [2.22, 6.65, 11.9], [2.22, 4.43, 13.36], [-2.22, 4.43, 13.36], [0.0, 0.0, 15.09], [0.0, 4.43, 15.09], [0.0, 6.65, 16.81], [0.0, 2.22, 16.81], [2.22, 2.22, 18.28], [2.22, 6.65, 18.28], [2.22, 4.43, 19.74], [-2.22, 4.43, 19.74], [0.0, 0.0, 21.47], [0.0, 4.43, 21.47], [0.0, 6.65, 23.2], [0.0, 2.22, 23.2], [2.22, 2.22, 24.66], [2.22, 6.65, 24.66], [2.18, 4.43, 26.12], [-2.25, 4.44, 26.14], [0.0, 0.25, 27.71], [-0.04, 4.55, 27.85], [-0.13, 6.7, 29.63], [0.13, 2.3, 29.56], [2.25, 6.52, 30.62], [-2.21, 6.65, 6.92], [-2.21, 9.1, 6.92], [-6.64, 8.64, 6.92], [-4.42, 4.43, 8.7], [-4.42, 8.86, 8.71], [-4.44, 11.08, 10.45], [-4.42, 6.64, 10.45], [-2.22, 6.65, 11.9], [-2.22, 11.08, 11.9], [-2.22, 8.86, 13.36], [-6.65, 8.86, 13.36], [-4.43, 4.43, 15.09], [-4.43, 8.86, 15.09], [-4.43, 11.08, 16.81], [-4.43, 6.65, 16.81], [-2.22, 6.65, 18.28], [-2.22, 11.08, 18.28], [-2.22, 8.86, 19.74], [-6.65, 8.86, 19.74], [-4.43, 4.43, 21.47], [-4.43, 8.86, 21.47], [-4.43, 11.08, 23.2], [-4.43, 6.65, 23.2], [-2.22, 6.65, 24.66], [-2.22, 11.08, 24.66], [-2.17, 8.86, 26.12], [-6.6, 8.85, 26.12], [-4.43, 4.46, 27.91], [-4.37, 8.72, 27.81], [-4.41, 11.1, 29.35], [-4.39, 6.66, 29.72], [-6.71, 6.84, 31.05], [-0.31, 9.11, 53.56], [-4.64, 6.93, 52.8], [-2.56, 9.02, 52.8], [0.99, 7.82, 53.04], [-2.86, 7.24, 52.88], [-2.02, 6.41, 51.5], [0.39, 8.43, 51.34], [-2.33, 8.95, 50.03], [-4.57, 6.72, 50.03], [-1.18, 5.57, 50.07], [-0.52, 9.34, 50.0], [0.28, 8.54, 48.58], [-1.93, 6.32, 48.58], [-4.52, 6.69, 47.12], [-2.3, 8.91, 47.12], [1.07, 7.75, 47.12], [-2.72, 7.11, 47.12], [-1.93, 6.32, 45.67], [0.28, 8.54, 45.66], [-2.3, 8.9, 44.21], [-4.52, 6.69, 44.21], [-1.15, 5.53, 44.21], [-0.51, 9.32, 44.21], [0.28, 8.54, 42.75], [-1.93, 6.32, 42.75], [-4.52, 6.69, 41.29], [-2.3, 8.91, 41.29], [1.07, 7.75, 41.29], [-2.72, 7.11, 41.29], [-1.93, 6.32, 39.83], [0.28, 8.54, 39.83], [-2.3, 8.9, 38.37], [-4.52, 6.69, 38.37], [-1.15, 5.53, 38.37], [-0.51, 9.32, 38.37], [0.28, 8.54, 36.92], [-1.93, 6.32, 36.91], [-4.53, 6.7, 35.52], [-2.3, 8.92, 35.49], [1.01, 7.68, 35.49], [-2.74, 7.13, 35.49], [-2.04, 6.26, 34.03], [0.22, 8.47, 34.02], [-2.24, 8.87, 32.68], [-4.46, 6.6, 32.73], [-1.35, 5.41, 32.57], [-0.48, 9.25, 32.56], [-2.33, 6.32, 31.14], [-3.26, 12.06, 53.56], [-7.59, 9.88, 52.8], [-5.51, 11.97, 52.8], [-1.96, 10.77, 53.04], [-5.82, 10.19, 52.88], [-4.98, 9.36, 51.5], [-2.56, 11.38, 51.34], [-5.29, 11.9, 50.03], [-7.52, 9.68, 50.03], [-4.14, 8.53, 50.07], [-3.48, 12.3, 50.0], [-2.67, 11.49, 48.58], [-4.89, 9.28, 48.58], [-7.47, 9.64, 47.12], [-5.26, 11.86, 47.12], [-1.89, 10.7, 47.12], [-5.68, 10.06, 47.12], [-4.89, 9.28, 45.67], [-2.67, 11.49, 45.66], [-5.26, 11.86, 44.21], [-7.47, 9.65, 44.21], [-4.1, 8.49, 44.21], [-3.46, 12.28, 44.21], [-2.67, 11.49, 42.75], [-4.89, 9.28, 42.75], [-7.47, 9.64, 41.29], [-5.26, 11.86, 41.29], [-1.89, 10.7, 41.29], [-5.68, 10.06, 41.29], [-4.89, 9.28, 39.83], [-2.67, 11.49, 39.83], [-5.26, 11.86, 38.37], [-7.47, 9.65, 38.37], [-4.1, 8.49, 38.37], [-3.46, 12.28, 38.37], [-2.67, 11.49, 36.92], [-4.89, 9.28, 36.91], [-7.45, 9.75, 35.46], [-5.2, 11.95, 35.49], [-1.89, 10.71, 35.47], [-5.65, 10.16, 35.52], [-4.83, 9.27, 34.14], [-6.93, 7.15, 33.96], [-4.93, 11.99, 32.79], [-7.1, 9.74, 32.74], [-4.04, 8.43, 32.72], [-7.55, 7.97, 32.43], [-4.49, 9.73, 31.43], [2.64, 6.15, 53.56], [-1.68, 3.98, 52.8], [0.4, 6.06, 52.8], [3.95, 4.86, 53.04], [0.09, 4.29, 52.88], [0.93, 3.46, 51.5], [3.35, 5.47, 51.34], [0.62, 6.0, 50.03], [-1.61, 3.77, 50.03], [1.77, 2.62, 50.07], [2.43, 6.39, 50.0], [3.24, 5.58, 48.58], [1.02, 3.37, 48.58], [-1.56, 3.73, 47.12], [0.65, 5.95, 47.12], [4.02, 4.8, 47.12], [0.23, 4.16, 47.12], [1.02, 3.37, 45.67], [3.24, 5.58, 45.66], [0.65, 5.95, 44.21], [-1.57, 3.74, 44.21], [1.81, 2.58, 44.21], [2.45, 6.37, 44.21], [3.24, 5.58, 42.75], [1.02, 3.37, 42.75], [-1.56, 3.73, 41.29], [0.65, 5.95, 41.29], [4.02, 4.8, 41.29], [0.23, 4.16, 41.29], [1.02, 3.37, 39.83], [3.24, 5.58, 39.83], [0.65, 5.95, 38.37], [-1.57, 3.74, 38.37], [1.81, 2.58, 38.37], [2.45, 6.37, 38.37], [3.24, 5.58, 36.92], [1.02, 3.37, 36.91], [-1.62, 3.65, 35.49], [0.56, 5.89, 35.5], [-0.38, 0.46, 35.42], [0.17, 4.1, 35.47], [1.11, 3.42, 34.03], [3.18, 5.56, 33.94], [0.44, 5.81, 32.83], [-1.79, 3.64, 32.8], [2.12, 2.71, 32.69], [2.24, 6.28, 32.54], [-6.48, 11.22, 30.75]], "relaxed_positions_A": [[2.22, 2.22, 6.92], [2.22, 4.67, 6.92], [-2.21, 4.21, 6.92], [-8.85, 8.86, 8.7], [0.01, 4.43, 8.71], [-0.01, 6.64, 10.45], [0.01, 2.21, 10.45], [2.22, 2.22, 11.9], [2.22, 6.65, 11.9], [2.22, 4.43, 13.36], [-2.22, 4.43, 13.36], [0.0, 0.0, 15.09], [0.0, 4.43, 15.09], [0.0, 6.65, 16.81], [0.0, 2.22, 16.81], [2.22, 2.22, 18.28], [2.22, 6.65, 18.28], [2.22, 4.43, 19.74], [-2.22, 4.43, 19.74], [0.0, 0.0, 21.47], [0.0, 4.43, 21.47], [0.0, 6.65, 23.2], [0.0, 2.22, 23.2], [2.22, 2.22, 24.66], [2.22, 6.65, 24.66], [2.18, 4.43, 26.12], [-2.24, 4.44, 26.13], [-0.01, 0.24, 27.73], [-0.04, 4.56, 27.86], [-0.11, 6.72, 29.63], [0.14, 2.3, 29.57], [2.25, 6.58, 30.63], [-2.21, 6.65, 6.92], [-2.21, 9.1, 6.92], [-6.64, 8.64, 6.92], [-4.42, 4.43, 8.7], [-4.42, 8.86, 8.71], [-4.44, 11.08, 10.45], [-4.42, 6.64, 10.45], [-2.22, 6.65, 11.9], [-2.22, 11.08, 11.9], [-2.22, 8.86, 13.36], [-6.65, 8.86, 13.36], [-4.43, 4.43, 15.09], [-4.43, 8.86, 15.09], [-4.43, 11.08, 16.81], [-4.43, 6.65, 16.81], [-2.22, 6.65, 18.28], [-2.22, 11.08, 18.28], [-2.22, 8.86, 19.74], [-6.65, 8.86, 19.74], [-4.43, 4.43, 21.47], [-4.43, 8.86, 21.47], [-4.43, 11.08, 23.2], [-4.43, 6.65, 23.2], [-2.22, 6.65, 24.66], [-2.22, 11.08, 24.66], [-2.17, 8.86, 26.12], [-6.61, 8.85, 26.11], [-4.43, 4.49, 27.91], [-4.38, 8.73, 27.82], [-4.36, 11.1, 29.36], [-4.4, 6.67, 29.73], [-6.69, 6.7, 31.14], [-0.32, 9.11, 53.57], [-4.65, 6.94, 52.8], [-2.57, 9.02, 52.81], [0.98, 7.82, 53.05], [-2.87, 7.25, 52.89], [-2.03, 6.42, 51.51], [0.38, 8.44, 51.34], [-2.34, 8.96, 50.03], [-4.58, 6.73, 50.03], [-1.19, 5.58, 50.07], [-0.53, 9.35, 50.01], [0.27, 8.55, 48.59], [-1.94, 6.33, 48.59], [-4.53, 6.69, 47.13], [-2.31, 8.92, 47.13], [1.06, 7.76, 47.13], [-2.73, 7.12, 47.13], [-1.94, 6.33, 45.67], [0.27, 8.55, 45.67], [-2.31, 8.91, 44.21], [-4.53, 6.7, 44.21], [-1.16, 5.54, 44.21], [-0.52, 9.33, 44.21], [0.27, 8.55, 42.76], [-1.94, 6.33, 42.75], [-4.53, 6.69, 41.29], [-2.31, 8.92, 41.29], [1.06, 7.76, 41.3], [-2.73, 7.12, 41.3], [-1.94, 6.33, 39.84], [0.27, 8.55, 39.84], [-2.31, 8.91, 38.38], [-4.53, 6.7, 38.38], [-1.16, 5.54, 38.38], [-0.52, 9.33, 38.38], [0.27, 8.55, 36.92], [-1.94, 6.33, 36.92], [-4.54, 6.7, 35.51], [-2.31, 8.92, 35.49], [1.0, 7.7, 35.48], [-2.74, 7.12, 35.48], [-2.04, 6.25, 34.03], [0.18, 8.47, 34.01], [-2.26, 8.86, 32.62], [-4.48, 6.57, 32.74], [-1.35, 5.41, 32.55], [-0.5, 9.22, 32.51], [-2.31, 6.34, 31.11], [-3.27, 12.07, 53.57], [-7.6, 9.89, 52.8], [-5.52, 11.98, 52.81], [-1.97, 10.78, 53.05], [-5.82, 10.2, 52.89], [-4.99, 9.37, 51.51], [-2.57, 11.39, 51.34], [-5.3, 11.91, 50.03], [-7.53, 9.69, 50.03], [-4.15, 8.54, 50.07], [-3.49, 12.3, 50.01], [-2.68, 11.5, 48.59], [-4.9, 9.28, 48.59], [-7.48, 9.65, 47.13], [-5.27, 11.87, 47.13], [-1.89, 10.71, 47.13], [-5.68, 10.07, 47.13], [-4.9, 9.28, 45.67], [-2.68, 11.5, 45.67], [-5.27, 11.86, 44.21], [-7.48, 9.65, 44.21], [-4.11, 8.5, 44.21], [-3.47, 12.29, 44.21], [-2.68, 11.5, 42.76], [-4.9, 9.28, 42.75], [-7.48, 9.65, 41.29], [-5.27, 11.87, 41.29], [-1.89, 10.71, 41.3], [-5.68, 10.07, 41.3], [-4.9, 9.28, 39.84], [-2.68, 11.5, 39.84], [-5.27, 11.86, 38.38], [-7.48, 9.65, 38.38], [-4.11, 8.5, 38.38], [-3.47, 12.29, 38.38], [-2.68, 11.5, 36.92], [-4.9, 9.28, 36.92], [-7.45, 9.75, 35.47], [-5.2, 11.95, 35.49], [-1.91, 10.72, 35.47], [-5.65, 10.16, 35.51], [-4.81, 9.27, 34.14], [-6.95, 7.17, 33.98], [-4.93, 12.0, 32.77], [-7.09, 9.74, 32.71], [-4.05, 8.41, 32.71], [-7.55, 7.97, 32.42], [-4.52, 9.74, 31.45], [2.64, 6.16, 53.57], [-1.69, 3.98, 52.8], [0.39, 6.07, 52.81], [3.94, 4.87, 53.05], [0.08, 4.3, 52.89], [0.92, 3.46, 51.51], [3.34, 5.48, 51.34], [0.61, 6.0, 50.03], [-1.62, 3.78, 50.03], [1.76, 2.63, 50.07], [2.42, 6.4, 50.01], [3.23, 5.59, 48.59], [1.01, 3.38, 48.59], [-1.57, 3.74, 47.13], [0.64, 5.96, 47.13], [4.01, 4.8, 47.13], [0.22, 4.16, 47.13], [1.01, 3.38, 45.67], [3.23, 5.59, 45.67], [0.64, 5.96, 44.21], [-1.58, 3.75, 44.21], [1.8, 2.59, 44.21], [2.44, 6.38, 44.21], [3.23, 5.59, 42.76], [1.01, 3.38, 42.75], [-1.57, 3.74, 41.29], [0.64, 5.96, 41.29], [4.01, 4.8, 41.3], [0.22, 4.16, 41.3], [1.01, 3.38, 39.84], [3.23, 5.59, 39.84], [0.64, 5.96, 38.38], [-1.58, 3.75, 38.38], [1.8, 2.59, 38.38], [2.44, 6.38, 38.38], [3.23, 5.59, 36.92], [1.01, 3.38, 36.92], [-1.63, 3.68, 35.48], [0.57, 5.9, 35.49], [-0.38, 0.46, 35.43], [0.17, 4.1, 35.46], [1.1, 3.41, 34.02], [3.19, 5.58, 33.95], [0.44, 5.82, 32.82], [-1.79, 3.65, 32.77], [2.11, 2.71, 32.67], [2.23, 6.28, 32.55], [-6.45, 11.2, 30.74]], "largest_force_eV_per_A": 0.016}, "notes_on_the_results": {"warnings": ["CdZnTe₂'s bare levels, and so the dipole, are those of its partly filled plane, and may be far from a real surface's. So may the line-up, where the crystals hardly bond.", "Cu₂O's bare levels, and so the dipole, are those of its partly filled plane, and may be far from a real surface's. So may the line-up, where the crystals hardly bond.", "The joined cell has rearranged, moving an atom of Cu in Cu₂O by 1.8 Å, and another search could end elsewhere.", "Alone, the slab of CdZnTe₂ has rearranged, moving an atom of Zn by 1.4 Å. Its bare levels are that slab's, and the work is measured against it.", "Alone, the slab of Cu₂O has rearranged, moving an atom of Cu by 1.2 Å. Its bare levels are that slab's, and the work is measured against it.", "Another arrangement ties with the reported one, so its values could have come first."], "why_null": "Values of bare_ionisation_energy_eV, bare_electron_affinity_eV, work_of_separation_J_per_m2, interface_dipole_eV and other_endings that aren't known to be sound are left out."}, "run_times": ["structure search with the learned potential PET-MAD and D3 (208 atoms): 326 s on 16 vCPUs (Intel Xeon).", "r²SCAN+rVV10 potentials and edges of a bulk crystal in our DFT code, 2 runs (4 to 6 atoms): 5 to 6 s each on 16 vCPUs (AMD EPYC).", "HSE06 band edges of a bulk crystal in our DFT code, 2 runs (4 to 6 atoms): 8 to 9 s each on 16 vCPUs (AMD EPYC).", "r²SCAN+rVV10 relaxation of a slab in our DFT code, 3 runs (64 to 208 atoms): 47 to 1,774 s each on 16 vCPUs (AMD EPYC).", "r²SCAN+rVV10 single point of a slab in our DFT code, 3 runs (64 to 208 atoms): 63 to 506 s each on 16 vCPUs (AMD EPYC).", "structure search with the learned potential PET-MAD and D3 (208 atoms): 475 s on 16 vCPUs (Intel Xeon).", "r²SCAN+rVV10 single point of a slab in our DFT code, 2 runs (208 atoms): 450 to 456 s each on 32 vCPUs (Intel Xeon).", "r²SCAN+rVV10 single point of a slab in our DFT code, 2 runs (64 atoms): 93 to 168 s each on 8 vCPUs (AMD EPYC, Intel Xeon).", "r²SCAN+rVV10 single point of a slab in our DFT code (144 atoms): 115 s on 16 vCPUs (Intel Xeon).", "potentials and band edges of a bulk crystal in our DFT code, in r²SCAN+rVV10, 2 runs (4 to 6 atoms): 3 to 4 s each on 16 vCPUs (AMD EPYC, Intel Xeon).", "r²SCAN+rVV10 relaxation of a slab in our DFT code (208 atoms): 467 s on 32 vCPUs (Intel Xeon).", "r²SCAN+rVV10 relaxation of a slab in our DFT code (64 atoms): 69 s on 16 vCPUs (Intel Xeon).", "energies of bare slabs, with their faces cut and relaxed, in the learned potential PET-MAD with D3 (64 atoms): 26 s on 4 vCPUs (Intel Xeon).", "HSE06 band edges of CdZnTe₂, at listed points and over the zone, in our DFT code (4 atoms): 14 s on 16 vCPUs (Intel Xeon).", "HSE06 band edges of Cu₂O, at listed points and over the zone, in our DFT code (6 atoms): 9 s on 16 vCPUs (AMD EPYC)."]}